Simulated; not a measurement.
{"formula": "NaVF6", "space_group": "C2/m", "property": "effective masses", "method": {"name": "r²SCAN without spin–orbit coupling or phonons, as the bare bands' conductivity masses, averaged over each edge's carriers at 300 K", "program": "The DFT code and BoltzTraP2 26.3.1"}, "notes": ["A carrier's mass is the harmonic mean over directions.", "The distance to the next band is the least at one k-point, among the states within 0.1 eV of the edge.", "Values are capped at 50 mₑ. A heavier mass is only rough, and the interpolation's noise can make it far too light.", "Coordinates of k are in the reciprocal axes of the conventional cell.", "The remaining notes are on the crystal's structure and ground state.", "The gap of a halide in r²SCAN is typically 25 to 35% too narrow, by our tests."], "caution": "Some of these results are doubtful; see the notes after them.", "structure": {"cell": {"a": 9.574, "b": 5.746, "c": 5.522, "beta": 125.01}, "sites": [["Na", "2a", 0, 0, 0], ["V", "2d", 0, 0.5, 0.5], ["F", "4i", 0.2827, 0, 0.3773], ["F", "8j", 0.0466, 0.281, 0.7644]], "relaxed_in": "r²SCAN", "starting_structure": "a guess, made by putting other elements into another crystal's structure, and relaxing or resizing it with learned potentials"}, "values": {"electron_mass_mₑ": 22, "electron_masses_by_direction_mₑ": {"normal to the ab plane": 20, "along b": 21, "along a": 24}, "electron_density_of_states_mass_mₑ": 31, "effective_density_of_conduction_states_at_300_K_per_cm3": 4.4e+21, "conduction_bottom_at": "zone-boundary point k = (1, 0, 0)", "distance_to_the_next_conduction_band_eV": 0.0, "hole_mass_mₑ": 10, "hole_masses_by_direction_mₑ": {"along b": 6.5, "along c": 7.0, "normal to the bc plane": "over 50"}, "hole_density_of_states_mass_mₑ": 15, "effective_density_of_valence_states_at_300_K_per_cm3": 1.5e+21, "valence_top_at": "zone-boundary point k = (1, 0, 0)", "distance_to_the_next_valence_band_eV": 0.0}, "ground_state": {"method": "r²SCAN", "program": "dft", "energy_above_hull_meV_per_atom": 0, "magnetic_order": "none"}, "notes_on_the_results": {"notes": ["Holes, whose edge lies at the zone-boundary point k = (1, 0, 0): 6.45 mₑ along b, 7.00 along c and 280 normal to the bc plane, with a harmonic mean of 9.95. Their density-of-states mass, with all bands and valleys, is 15.2 mₑ. At the edge's own wavevector, the next band lies 0.18 eV lower. Among the states within 0.1 eV of the edge, that vertical distance falls to zero."], "on_the_method": {"known_error": "We have no test on bands as narrow as its electrons' and holes', whose masses depend strongly on the functional, and whose real carriers often hop as small polarons."}}, "run_times": {"this_property": ["r²SCAN single point with band energies, 2 runs (8 atoms, 4×4×4 k-mesh): 5 s (bands at 1 k-point) and 12 s (bands at 121 k-points) on 4 vCPUs (AMD EPYC).", "r²SCAN single point with band energies, 3 runs (8 atoms, 4×4×4 k-mesh): from 5 s (bands at 284 k-points) to 7 s (bands at 320 k-points) on 16 vCPUs (AMD EPYC), summing to 18 s.", "BoltzTraP2, band interpolation and Boltzmann transport (8 atoms, 6 bands, 377 irreducible k-points): 6 s on 4 vCPUs (Intel Xeon).", "Together these used 6.3 vCPU-minutes."]}}